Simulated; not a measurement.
{"series": "Adsorption of TiCl4 on hydroxylated (0001) faces of semiconductors", "what_changes": "the compound", "about": "These values are gathered from the members' own records, and the series may have further members that aren't given here. A pair of members is compared in the methods that have both. The methods disagree on it if two put it in opposite orders, each by more than any stated margin, and it's otherwise too close to tell if one is within that margin. Signs are counted likewise. A percentage is null where the mean size is within the margin. Agreement between methods doesn't show that they're right.", "quantities": [{"quantity": "adsorption energy, in eV", "methods_and_checks": ["Plane-wave PAW DFT, with one adsorbate in a periodic slab's cell. A learned potential proposed the poses, r²SCAN+rVV10 relaxed the best, and the other functionals took its lowest structure, which they relaxed again on metals and left as it was elsewhere, so another form may be lower in them. Each value is for the lowest structure found in which the adsorbate stays whole, counted from the clean slab and the free adsorbate, and is negative for binding. A member that reacted in every start, or in effect in its lowest structure, is missing. Reactions weren't searched for and no barrier was calculated, so a member with no remark on a lower product may be only metastable too. Members can also differ in their cell, as each one's coverage shows, and unlike surfaces in their slab's thickness and in how fully they're ended."], "members": [{"member": "4H-SiC(0001), with one OH on each top Si atom", "note": "1.0 per nm²; no bond to the surface; its class is unchecked against measurements", "r²SCAN+rVV10": -0.4, "rev-vdW-DF2": -0.34, "RPBE-D3": -0.39, "HSE06-D3": -0.5, "ωB97M-V": -0.44}, {"member": "AlN(0001), with OH on three in four of the top Al atoms and H₂O on the rest", "note": "1.0 per nm²; Ti bonded to the surface's O at 2.24 Å, hydrogen-bonded, with 1 O–H bond of the slab opened; counted from a metastable form of the clean slab; its class is unchecked against measurements", "r²SCAN+rVV10": -0.5, "rev-vdW-DF2": -0.34, "RPBE-D3": -0.22, "HSE06-D3": -0.64, "ωB97M-V": -0.47}, {"member": "GaN(0001), with OH on three in four of the top Ga atoms and H₂O on the rest", "note": "1.0 per nm²; Ti bonded to the surface's O at 1.77 Å, hydrogen-bonded, with 1 Ti–Cl bond much stretched, with 1 Ga–O and 2 O–H bonds of the slab opened; counted from a metastable form of the clean slab; its class is unchecked against measurements; its own record has a doubt", "r²SCAN+rVV10": -1.51, "rev-vdW-DF2": -1.0, "RPBE-D3": -0.84, "HSE06-D3": -1.6, "ωB97M-V": -1.51}, {"member": "hydroxylated wurtzite ZnO(0001), with 5.6 bridging OH per nm²", "note": "0.9 per nm²; Ti bonded to the surface's O at 1.68 Å, with 5 Zn–O and 1 O–H bonds of the slab opened; its class is unchecked against measurements", "r²SCAN+rVV10": -3.79, "rev-vdW-DF2": -3.31, "RPBE-D3": -3.45, "HSE06-D3": -4.14, "ωB97M-V": -3.88}], "agreement": {"margin": 0.05, "all methods": {"on_each_member's_sign": {"agree": 4, "disagree": 0}, "on_each_pair's_order": {"agree": 5, "disagree": 1}}, "rev-vdW-DF2 against r²SCAN+rVV10": {"on_each_member's_sign": {"agree": 4, "disagree": 0}, "on_each_pair's_order": {"agree": 5, "disagree": 0, "too_close_to_tell": 1}, "mean_difference": 0.302, "mean_absolute_difference_as_percent_of_the_mean_size": 19.5, "mean_absolute_difference_in_changes_between_members_as_percent_of_their_mean_size": 14.9}, "RPBE-D3 against r²SCAN+rVV10": {"on_each_member's_sign": {"agree": 4, "disagree": 0}, "on_each_pair's_order": {"agree": 5, "disagree": 1}, "mean_difference": 0.325, "mean_absolute_difference_as_percent_of_the_mean_size": 21.0, "mean_absolute_difference_in_changes_between_members_as_percent_of_their_mean_size": 18.2}, "HSE06-D3 against r²SCAN+rVV10": {"on_each_member's_sign": {"agree": 4, "disagree": 0}, "on_each_pair's_order": {"agree": 6, "disagree": 0}, "mean_difference": -0.17, "mean_absolute_difference_as_percent_of_the_mean_size": 11.0, "mean_absolute_difference_in_changes_between_members_as_percent_of_their_mean_size": 7.3}, "ωB97M-V against r²SCAN+rVV10": {"on_each_member's_sign": {"agree": 4, "disagree": 0}, "on_each_pair's_order": {"agree": 5, "disagree": 0, "too_close_to_tell": 1}, "mean_difference": -0.025, "mean_absolute_difference_as_percent_of_the_mean_size": 2.6, "mean_absolute_difference_in_changes_between_members_as_percent_of_their_mean_size": 3.6}}}]}